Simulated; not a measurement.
{"property": "how strain changes a point defect's energies", "host": "4H-SiC", "formula": "SiC", "defect": "O on a site of C paired with an interstitial H", "symbol": "O_C–H_i", "method": "Plane-wave PAW DFT, in a supercell of 160 sites with one k-point away from Γ, Gaussian smearing of 0.01 eV and no symmetry, at 0 K and without vibrations, dispersion or spin–orbit coupling. Each charge starts from its own lowest site, structure and spin, which a search of many sites, rebonded shapes and random moves had found in r²SCAN and HSE06, without strain and with an older build. HSE06 relaxed the atoms to 0.005 eV/Å without strain, and to 0.01 at each strain of the series. DD-r²SCAN and r²SCAN each moved the atoms again, without strain. Each method has its own lattice and elastic constants, and its cutoff's middle is 510 eV in HSE06, 570 eV in DD-r²SCAN and 570 eV in r²SCAN. DD-r²SCAN is a dielectric-dependent global hybrid on r²SCAN, whose 15.1% of exact exchange is the inverse of r²SCAN's optical permittivity. G₀W₀ gives only the slope of the host's gap, on r²SCAN's orbitals and lattice and among 6×6×2 k-points. Each relaxed cell was searched for lower electronic states. A strained one starts from the unstrained structure and magnetic order, so another form may come lower under strain. Dipoles come from the stress less the perfect supercell's, averaged over the defect's own symmetry. Charged formation energies have Kumagai and Oba's correction, with r²SCAN's static permittivity and its slope in the strain. Their dipoles take the band edge's own slope, in place of the program's estimated offset.", "known_error": "Against measurements, and as a share of their mean size, HSE06 missed the volumes of 12 dopants in Si, Ge, GaAs and diamond by 20% on average, the pressure shifts of 16 levels in Si, Ge, GaAs and InP by 19%, and the traceless dipoles of 6 defects in Si and diamond by 26%, with every clear sign right. Most of those levels' shifts are largely the band's own. No other host was checked, and so no oxide or nitride.", "definitions": "Strain and stress are positive in tension. The conventional cell's a lies along x and its b in the plane of x and y, and tensors are listed as xx, yy, zz, yz, xz and xy. The elastic dipole is minus the formation energy's slope in the strain, with the atoms' chemical potentials fixed. The relaxation volume is that energy's slope in the pressure, where 1 Å³ is 6.24 meV/GPa. It's the crystal's change of volume at a fixed number of sites. An atom's listed neighbours are only its nearest, and may leave out bonds that are over about a tenth longer. A charged defect's values depend on where its electrons go, and have the Fermi level tied to the valence band's top unless they name the conduction band. Where a strain splits either edge, dipoles and slopes take its mean, while the series takes the highest valence state and the lowest conduction one. Under biaxial strain the crystal is a film on the named plane with a free face, and under uniaxial stress a bar along the named direction with free sides, both by linear elasticity. Slopes are for the printed orientation under each equivalent plane or direction. The series takes at each sign the one that lowers the energy most, as if the defect could turn. Each charge is oriented and turned by itself, so the difference of two charges' printed slopes needn't be a level's. The values hold only for the printed form and its copies under the host's symmetry. Any form on an unlike site or along an unlike bond (basal instead of along c, or the reverse) wasn't strained, though it can lie close in energy and have slopes of the other sign.", "notes": ["At the charge +3: In the search this pair lay above its separated parts at every Fermi level, so it isn't bound, and would last only while they can't move.", "At a biaxial strain of +2% in HSE06, the charge +3 may have changed its form, as an atom moved 0.36 Å.", "At a biaxial strain of +2% in HSE06, the charge +1 may have changed its form, as an atom moved 1.29 Å."], "host_crystal": {"space_group": "P6_3mc", "a_b_c_Å": {"HSE06": [3.073, 3.073, 10.056], "DD-r²SCAN": [3.069, 3.069, 10.048], "r²SCAN": [3.078, 3.078, 10.077]}, "volume_per_atom_Å3": {"HSE06": 10.28, "DD-r²SCAN": 10.25, "r²SCAN": 10.33}, "bulk_modulus_GPa": {"HSE06": 232, "DD-r²SCAN": 235, "r²SCAN": 227}, "elastic_constants_in_HSE06_GPa": {"C11": 528, "C12": 115, "C13": 57, "C33": 577, "C44": 171, "C66": 207}, "band_gap_eV": {"HSE06": 3.15, "DD-r²SCAN": 3.51, "r²SCAN": 2.61}, "gap_under_pressure_meV_per_GPa": {"HSE06": 2.3, "DD-r²SCAN": 3.0, "r²SCAN": 2.3, "G₀W₀": 4.4}, "dipole_to_add_per_unit_charge_for_the_conduction_band_in_HSE06_eV": [-2.6, -2.6, 6.8, 0.0, 0.0, 0.0]}, "states": [{"charge": 3, "net_spin_μB": 0, "structure_in_HSE06": {"point_group_within_0.1_Å": "1", "in_words": "One H lies between the sites, with 1 C at 1.11 Å. One O has 4 Si at 1.91 to 2.06 Å, and lies on a site of C, which in the perfect crystal has 4 neighbours at a mean 1.88 Å.", "nearest_atoms_Å": ["H 1.15 -0.41 -0.24", "O -1.15 0.41 0.24", "C 1.80 0.37 0.19", "Si 0.38 1.36 0.90", "Si -2.81 1.33 0.89", "Si -1.17 -1.51 0.90", "Si -1.17 0.39 -1.82"]}, "Bader_charges_and_volumes_in_HSE06": "H +0.09 e and 2.5 Å³; O -1.69 e and 13.0 Å³; the perfect host's C -2.86 e and 16.3 Å³; the perfect host's Si +2.86 e and 4.3 Å³", "elastic_dipole_eV": {"HSE06": [4.9, 6.1, -5.8, -2.1, -1.6, -2.4], "DD-r²SCAN": [4.7, 6.1, -5.9, -2.1, -1.5, -2.5], "r²SCAN": [5.4, 7.0, -5.3, -2.0, -1.4, -2.5]}, "relaxation_volume_Å3": {"HSE06": 1.2, "DD-r²SCAN": 1.1, "r²SCAN": 1.7}, "relaxation_volume_with_the_Fermi_level_at_the_conduction_band_Å3": {"HSE06": 2.2, "DD-r²SCAN": 2.5, "r²SCAN": 2.7}, "slopes_of_the_formation_energy": {"meV_per_%_of_biaxial_strain": {"(0 0 1)": {"HSE06": -122, "DD-r²SCAN": -119, "r²SCAN": -134}}, "meV_per_%_of_strain_under_uniaxial_stress": {"[1 0 0]": {"HSE06": -41, "DD-r²SCAN": -39, "r²SCAN": -44}, "[1 1 0]": {"HSE06": -27, "DD-r²SCAN": -25, "r²SCAN": -32}, "[0 1 0]": {"HSE06": -77, "DD-r²SCAN": -78, "r²SCAN": -85}}}}, {"charge": 1, "net_spin_μB": 0, "structure_in_HSE06": {"point_group_within_0.1_Å": "1", "in_words": "One O has 2 Si at 1.76 to 1.77 Å, 1 H at 1.91 Å and 1 Si at 1.95 Å, and lies 0.63 Å from a site of C, which in the perfect crystal has 4 neighbours at a mean 1.88 Å. One H lies between the sites, with 1 Si at 1.49 Å and 1 Si at 1.78 Å. The host's other largest moves are Si by 0.32 Å.", "nearest_atoms_Å": ["O -0.30 -0.73 -0.54", "H 0.30 0.73 0.54", "Si 1.79 0.78 0.54", "Si 0.03 -0.42 -2.24", "Si -1.46 0.54 0.37", "Si 0.03 -2.24 0.33"]}, "Bader_charges_and_volumes_in_HSE06": "O -1.72 e and 11.9 Å³; H -0.73 e and 5.5 Å³", "elastic_dipole_eV": {"HSE06": [4.9, 9.7, 0.3, 4.3, 5.8, 8.0], "DD-r²SCAN": [4.5, 9.9, 0.3, 4.6, 5.9, 8.2], "r²SCAN": [4.2, 10.3, 0.7, 4.6, 5.4, 7.6]}, "relaxation_volume_Å3": {"HSE06": 3.4, "DD-r²SCAN": 3.3, "r²SCAN": 3.6}, "relaxation_volume_with_the_Fermi_level_at_the_conduction_band_Å3": {"HSE06": 3.8, "DD-r²SCAN": 3.8, "r²SCAN": 3.9}, "slopes_of_the_formation_energy": {"meV_per_%_of_biaxial_strain": {"(0 0 1)": {"HSE06": -146, "DD-r²SCAN": -144, "r²SCAN": -144}}, "meV_per_%_of_strain_under_uniaxial_stress": {"[1 0 0]": {"HSE06": -29, "DD-r²SCAN": -25, "r²SCAN": -21}, "[1 1 0]": {"HSE06": -156, "DD-r²SCAN": -159, "r²SCAN": -155}, "[0 1 0]": {"HSE06": 12, "DD-r²SCAN": 12, "r²SCAN": 4}}}}, {"charge": -1, "net_spin_μB": 0, "structure_in_HSE06": {"point_group_within_0.1_Å": "1", "in_words": "One H lies between the sites, with 2 Si at 1.62 to 1.64 Å. One O has 2 Si at 1.62 to 1.69 Å, and lies 0.78 Å from a site of C, which in the perfect crystal has 4 neighbours at a mean 1.88 Å.", "nearest_atoms_Å": ["H -0.26 -0.61 0.83", "O 0.26 0.61 -0.83", "Si -1.69 0.06 0.47", "Si -0.15 0.76 -2.40", "Si 1.23 -0.17 0.31"]}, "Bader_charges_and_volumes_in_HSE06": "H -0.77 e and 4.8 Å³; O -1.71 e and 11.1 Å³", "elastic_dipole_eV": {"HSE06": [3.4, -3.5, 21.0, 5.2, -4.1, -6.3], "DD-r²SCAN": [3.8, -3.2, 21.7, 5.2, -4.4, -6.5], "r²SCAN": [3.6, -3.0, 21.3, 5.0, -4.3, -6.2]}, "relaxation_volume_Å3": {"HSE06": 4.8, "DD-r²SCAN": 5.1, "r²SCAN": 5.2}, "relaxation_volume_with_the_Fermi_level_at_the_conduction_band_Å3": {"HSE06": 4.5, "DD-r²SCAN": 4.7, "r²SCAN": 4.9}, "slopes_of_the_formation_energy": {"meV_per_%_of_biaxial_strain": {"(0 0 1)": {"HSE06": 43, "DD-r²SCAN": 33, "r²SCAN": 32}}, "meV_per_%_of_strain_under_uniaxial_stress": {"[1 0 0]": {"HSE06": -24, "DD-r²SCAN": -29, "r²SCAN": -27}, "[1 1 0]": {"HSE06": 104, "DD-r²SCAN": 102, "r²SCAN": 97}, "[0 1 0]": {"HSE06": -28, "DD-r²SCAN": -34, "r²SCAN": -31}}}}], "levels": [{"transition": "(+3/+1)", "notes": ["In r²SCAN it lies outside the gap."], "above_the_valence_band_eV": {"HSE06": 0.39, "DD-r²SCAN": 0.46, "r²SCAN": -0.04}, "growth_of_its_distance_from_the_valence_band_meV_per_GPa": {"HSE06": 7, "DD-r²SCAN": 7, "r²SCAN": 6}, "growth_of_its_distance_from_the_conduction_band_meV_per_GPa": {"HSE06": -5, "DD-r²SCAN": -4, "r²SCAN": -4}}, {"transition": "(+1/-1)", "notes": ["These charges' lowest forms are different centres, on unlike sites. So this level and its shifts hold only if the defect can move from one to the other."], "above_the_valence_band_eV": {"HSE06": 2.93, "DD-r²SCAN": 3.09, "r²SCAN": 2.51}, "growth_of_its_distance_from_the_valence_band_meV_per_GPa": {"HSE06": 5, "DD-r²SCAN": 6, "r²SCAN": 5}, "growth_of_its_distance_from_the_conduction_band_meV_per_GPa": {"HSE06": -2, "DD-r²SCAN": -3, "r²SCAN": -3}}], "agreement_of_the_methods": "Each of the defect's volumes and slopes has 3 methods. Of the 21 that aren't close to zero, they agree on every sign, and their range is a median 15% of the largest size. They agree on the order of the charges' volumes.", "series_in_HSE06": {"hydrostatic_pressure": {"volume_change_%": [-1.5, 0.0, 1.5], "pressure_GPa": [3.6, 0.0, -3.38], "band_gap_eV": [3.153, 3.146, 3.138], "charge_+3": {"change_in_formation_energy_meV": [28, 0, -29], "the_same_at_the_conduction_band_meV": [49, 0, -53], "mean_distance_from_H_to_its_1_nearest_C_Å": [1.108, 1.109, 1.11], "mean_distance_from_O_to_its_4_nearest_Si_Å": [1.991, 2.004, 2.017]}, "charge_+1": {"change_in_formation_energy_meV": [74, 0, -75], "the_same_at_the_conduction_band_meV": [81, 0, -83], "mean_distance_from_O_to_its_3_nearest_Si_Å": [1.819, 1.826, 1.834], "mean_distance_from_H_to_its_1_nearest_Si_Å": [1.489, 1.486, 1.481]}, "charge_-1": {"change_in_formation_energy_meV": [102, 0, -107], "mean_distance_from_H_to_its_2_nearest_Si_Å": [1.625, 1.63, 1.635], "mean_distance_from_O_to_its_2_nearest_Si_Å": [1.659, 1.659, 1.66]}, "(+3/+1)_above_the_valence_band_eV": [0.412, 0.39, 0.367], "(+1/-1)_between_different_centres_above_the_valence_band_eV": [2.941, 2.927, 2.911]}, "biaxial_strain_on_(0 0 1)": {"strain_%": [-2.0, -1.0, 0.0, 1.0, 2.0], "stress_GPa": [-13.7, -6.58, 0.0, 6.06, 11.62], "volume_change_per_unit_strain": 1.8, "band_gap_eV": [2.986, 3.073, 3.146, 3.145, 3.042], "rise_of_the_valence_top_beyond_its_mean_slope_meV": [13, 3, 0, 64, 161], "charge_+3": {"change_in_formation_energy_meV": [253, 125, 0, 51, 156], "the_same_at_the_conduction_band_meV": [-227, -94, 0, 48, -157], "mean_distance_from_H_to_its_1_nearest_C_Å": [1.107, 1.108, 1.109, 1.111, 1.115], "mean_distance_from_O_to_its_4_nearest_Si_Å": [1.984, 1.992, 2.004, 2.021, 2.06]}, "charge_+1": {"change_in_formation_energy_meV": [249, 135, 0, -99, -217], "the_same_at_the_conduction_band_meV": [89, 62, 0, -100, -321], "mean_distance_from_O_to_its_3_nearest_Si_Å": [1.823, 1.824, 1.826, 1.83, 1.837], "mean_distance_from_H_to_its_1_nearest_Si_Å": [1.505, 1.497, 1.486, 1.464, 1.415]}, "charge_-1": {"change_in_formation_energy_meV": [-186, -67, 0, -38, -145], "mean_distance_from_H_to_its_2_nearest_Si_Å": [1.594, 1.613, 1.63, 1.646, 1.664], "mean_distance_from_O_to_its_2_nearest_Si_Å": [1.68, 1.666, 1.659, 1.655, 1.652]}, "(+3/+1)_above_the_valence_band_eV": [0.388, 0.395, 0.39, 0.315, 0.203], "(+1/-1)_between_different_centres_above_the_valence_band_eV": [2.71, 2.826, 2.927, 2.957, 2.963]}, "uniaxial_stress_along_[1 0 0]_unless_another_is_named": {"strain_%": [-1.0, 0.0, 1.0], "stress_GPa": [-5.12, 0.0, 4.87], "volume_change_per_unit_strain": 0.71, "band_gap_eV": [3.04, 3.146, 3.069], "rise_of_the_valence_top_beyond_its_mean_slope_meV": [55, 0, 50], "charge_+3": {"direction": ["[1 1 0]", null, "[0 1 0]"], "change_in_formation_energy_meV": [184, 0, 62], "the_same_at_the_conduction_band_meV": [-135, 0, -170], "mean_distance_from_H_to_its_1_nearest_C_Å": [1.109, 1.109, 1.11], "mean_distance_from_O_to_its_4_nearest_Si_Å": [1.999, 2.004, 2.013]}, "charge_+1": {"direction": ["[0 1 0]", null, "[1 1 0]"], "change_in_formation_energy_meV": [38, 0, -113], "the_same_at_the_conduction_band_meV": [-68, 0, -190], "mean_distance_from_O_to_its_3_nearest_Si_Å": [1.815, 1.826, 1.824], "mean_distance_from_H_to_its_1_nearest_Si_Å": [1.475, 1.486, 1.471]}, "charge_-1": {"direction": ["[1 1 0]", null, "[0 1 0]"], "change_in_formation_energy_meV": [-167, 0, -82], "mean_distance_from_H_to_its_2_nearest_Si_Å": [1.632, 1.63, 1.632], "mean_distance_from_O_to_its_2_nearest_Si_Å": [1.66, 1.659, 1.657]}, "(+3/+1)_above_the_valence_band_eV": [0.317, 0.39, 0.302], "(+1/-1)_between_different_centres_above_the_valence_band_eV": [2.824, 2.927, 2.942]}}, "run_times": ["HSE06 relaxation and search for lower states of the perfect supercell, in the DFT code (160 atoms): 21 s on one H100.", "HSE06 relaxation and search for lower states, in the DFT code, 3 runs (161 atoms): 22 to 40 s each on one H200.", "HSE06 relaxations and searches for lower states under strain of the perfect supercell, in the DFT code, 4 runs (160 atoms): 33 to 60 s each on one H200.", "HSE06 relaxations and searches for lower states under strain, in the DFT code, 3 runs (161 atoms): 127 to 167 s each on one H200.", "DD-r²SCAN relaxation and search for lower states of the perfect supercell, in the DFT code (160 atoms): 26 s on one H100.", "DD-r²SCAN relaxation and search for lower states, in the DFT code, 3 runs (161 atoms): 30 to 32 s each on one H200.", "r²SCAN relaxation and search for lower states of the perfect supercell, in the DFT code (160 atoms): 89 s on 8 vCPUs (AMD EPYC).", "r²SCAN relaxation and search for lower states, in the DFT code, 3 runs (161 atoms): 66 to 117 s each on 8 vCPUs (AMD EPYC)."]}